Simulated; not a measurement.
{"formula": "FrCoS2", "space_group": "Immm", "property": "orbital make-up of the electronic states", "method": {"name": "r²SCAN+rVV10, with Löwdin's projections of the states", "program": "our DFT code", "known_error": "In our tests on 61 crystals, our DFT code and VASP agreed within 0.05 eV on a centre and 1 point on a share nine times in ten, but another choice of orbitals often changes a share by 10 to 60% of itself, and typically moves a centre by 0.1 eV, or by 0.3 for an early metal's d and 0.7 for a metal's p."}, "notes": ["Our DFT code projects the states on free atoms' orbitals, made orthogonal by Löwdin's method, and our own script averages over energy, so counts and shares are approximate.", "A shell's centre is the mean energy of the middle 80% of its filled states, over all its element's atoms, and its marks are the means around their 10% and 90% points. Its count includes its share of the bonds, so a formally empty shell has one too.", "Energies are from the Fermi level, and states are counted down to −12 eV, or −17 for S 3p. A shell may have gaps between its marks, so its centre is a mean and needn't be a level. Weight in a distant band can pull a mark far out, and the centre too.", "Densities of states are of both spins, and are converged to about 5%, except beside narrow peaks and in dips. Those at the Fermi level are averaged over about 0.1 eV, so beside a steep edge they take in its tail.", "The empty d shell of Fr isn't projected on, though those of Ca, Sr and Ba are. So the other atoms' figures take in part of that weight, and can read up to about a fifth higher than they would beside one of those three.", "The rest of the states lies in shells that aren't named, such as most elements' outer s, or in no orbital, as between the atoms. Most metals' empty p shells aren't projected on, so their neighbours' counts and shares take in part of that weight.", "The values leave out spin–orbit coupling.", "The remaining notes are on the crystal's structure and ground state.", "Nearly all the compounds of Fr from which the hull is built are copies of like elements' compounds, so a missing competing phase is likelier than usual.", "Without a U, r²SCAN+rVV10 can turn an insulating sulfide or selenide with moments into a metal, as r²SCAN did GaV₄S₈ in our tests, though most such metals had no gap in HSE06 either.", "r²SCAN+rVV10 can give a metal moments that are too large, or that the real one lacks, and can choose the wrong order."], "caution": "The crystal's structure or ground state is in some doubt; see the notes after the results.", "structure": {"cell": {"a": 5.376, "b": 7.142, "c": 11.936}, "sites": [["Fr", "4i", 0, 0, 0.3291], ["Co", "4e", 0.248, 0, 0], ["S", "4g", 0, 0.2414, 0], ["S", "4j", 0.5, 0, 0.1438]], "relaxed_in": "r²SCAN+rVV10", "starting_structure": "a guess, made by putting other elements into another crystal's structure, with its cell estimated from like compounds, by learned potentials and a fit to DFT's volumes"}, "values": {"filled_shells": {"Co 3d": {"electrons_per_atom": 7.4, "centre_eV": -3.13, "lower_mark_eV": -4.9, "upper_mark_eV": -0.6}, "S 3p": {"electrons_per_atom": 4.8, "centre_eV": -2.92, "lower_mark_eV": -5.0, "upper_mark_eV": -0.7}}, "states_at_the_fermi_level_per_eV_per_atom": 0.27, "mean_states_per_eV_per_atom_in_ranges_from_the_fermi_level": {"−1.5 to 0 eV": 0.67, "−0.3 to 0 eV": 0.64, "0 to 0.3 eV": 0.36, "0 to 1.5 eV": 0.64}, "shares_at_the_fermi_level_percent": {"Co 3d": 66, "S 3p": 31, "the rest": 3}, "states_at_the_fermi_level_per_eV_per_atom_of_its_element": {"Co 3d": 0.7, "S 3p": 0.16}}, "ground_state": {"method": "r²SCAN+rVV10", "program": "our DFT code", "energy_above_hull_meV_per_atom": 3, "magnetic_order": "ferrimagnetic"}, "notes_on_the_results": {"notes": ["Within 1.5 eV of the Fermi level the density of states, per eV and atom and averaged over about 0.1 eV, is highest (1.41) at +1.40 eV. Within 1.5 eV of the Fermi level it is lowest (0.12) at +0.65 eV.", "The remaining notes are on the crystal's structure and ground state.", "In its magnetic order, a distortion shifts atoms by up to 0.01 Å, which is averaged out in the structure that is given."]}, "run_times": {"this_property": ["Our DFT code, r²SCAN+rVV10 single point with density of states (16 atoms, 105 k-points, 648-point k-mesh for the density of states, spin-polarised): 2.9 min on 16 vCPUs (Intel Xeon)."]}}